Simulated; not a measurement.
{"material": "Fm-3m Yb(110) on Fd-3m La₂Hf₂O₇(110)", "family": "metals on semiconductors and insulators", "design": {"substrate": "La2Hf2O7", "film": "Yb", "fit": 1}, "method": "One abrupt interface between two stoichiometric slabs in vacuum, at 0 K, with the film strained to the substrate. Indices are on the axes of each space group's standard setting. Each crystal was relaxed beforehand in r²SCAN+rVV10 in VASP. The learned potential PET-MAD ranked its faces and endings, and with D3 chose the arrangement, and but for magnetic metals and some other magnets set the film's thinning and inner displacements and each slab's far face, which DFT holds as they are. r²SCAN+rVV10 in our DFT code (PAW, 480 eV, dipole correction) relaxed up to 6 Å on each side of the interface, and the same atoms of each slab alone, for up to three pairs of endings. The values are those of the pair with the highest work of separation less the cost of its two cuts, which is the potential's less what the bare slabs gain in DFT. Band edges are those of the unstrained bulk crystals in HSE06, plus any spin–orbit shift from r²SCAN in VASP, lined up by the atoms' potentials in each slab's middle, and followed to the interface along any field there.", "check_against_measurements": {"summary": "The barriers were compared with published measurements on 249 pairs, whatever face was measured and with a pair's two barriers related by its measured gap, and were 0.45 eV off for electrons and 0.53 for holes (root mean square), with the largest misses on wide gaps. Their differences between two substrates under one metal beat predicting none, though for electrons only narrowly without the gaps of over 5 eV, but those between two metals on one substrate didn't: they were 0.44 eV off against 0.38, though 70% of those measured at 0.2 eV or more had the right sign. The works were compared with those of 62 pairs, mostly from liquid drops on ceramics or glass and then raised by 28% (the median by which the solid metals' calculated surface energies exceed their liquids' measured surface tensions), and were 0.76 J/m² too high on average, most of all on nitrides, SiC and diamond, and their differences were worse than predicting none (1.04 against 0.54 J/m²). The dipole is unchecked. Where two metals' barriers were calculated to differ by 0.65 eV or more, the measured difference was typically a third of that, so a ranking of metals is the calculation's, and may not hold in real contacts. The 25 electron barriers that were calculated at 0.6 eV or less, with 1.5 eV or more for holes, were 0.5 eV too low on average. About a fifth of the library was added after this comparison: most of its magnets, ordered alloys and semimetals, every crystal of over 24 atoms, and those with Pr, Nd or a noble gas. Eleven electron barriers with those metals, seven of them Cr's, were then 0.77 eV off, or 0.43 without Cr on BN, which was 2.2 eV too low. Three more were stopped unfinished.", "properties": {"electron barrier": {"bar": "missed, with an error in a change of substrate of 0.63 eV, against a bar of 0.40 and 1.31 for predicting no change", "least_change_taken_as_resolved": "0.65 eV"}, "hole barrier": {"bar": "missed, with an error in a change of substrate of 0.80 eV, against a bar of 0.40 and 1.71 for predicting no change", "least_change_taken_as_resolved": "0.8 eV"}}, "failed": {"a barrier's change between two metals on one substrate": "an error of 0.44 eV, against a bar of 0.40 and 0.38 for predicting no change", "work of separation": "an error in a change of 1.04 J/m², against a bar of 0.45 and 0.54 for predicting no change"}}, "warnings": ["Nothing tests how far the two crystals would react in time, or whether this interface could be grown. Other faces, endings or oxygen contents can give very different values."], "caution": "Some of these results are doubtful; see the notes after them.", "substrate": {"formula": "La2Hf2O7", "space_group": "Fd-3m", "lattice_lengths_A": [10.736, 10.736, 10.736], "face": "(110)", "cells_in_the_ending": 1, "outer_planes_before_relaxing": "O₂, LaHf at 0.3 Å, O₂ at 0.7 Å, La₂Hf₂O₆ at 2.2 Å (the cut goes through a plane of O₄, and leaves it partly filled, with O₂)", "on_the_relaxed_bare_face": "each element's outermost atom lies at a depth of 0.0 Å for O, 0.2 Å for La and 0.3 Å for Hf", "hse06_gap_eV": 5.9, "r2scan_rvv10_gap_without_spin_orbit_coupling_eV": 4.76, "spin_orbit_coupling_included": true, "bare_ionisation_energy_eV": 6.66, "bare_electron_affinity_eV": 0.76}, "film": {"formula": "Yb", "space_group": "Fm-3m", "lattice_lengths_A": [5.35, 5.35, 5.35], "face": "(110)", "cells_in_the_ending": 1, "outer_planes_before_relaxing": "Yb, Yb at 1.9 Å", "note": "The lattice lengths are the unstrained crystal's, and the bare levels the strained film's.", "bare_work_function_eV": 2.83}, "fit": "4 cells of Yb(110) on 1 of La₂Hf₂O₇(110), with [1-10] along [1-10], in 81.5 Å² and 138 atoms; the film is strained by +0.4% and +0.4% in the plane and −0.1% along its normal", "values": {"electron_barrier_eV": 1.31, "hole_barrier_eV": 4.59, "work_of_separation_J_per_m2": 1.14, "shortest_distance_across_A": 2.16, "interface_dipole_eV": 0.76}, "standard_errors": {}, "definitions": {"electron_barrier_eV": "The substrate's conduction edge less the Fermi level.", "hole_barrier_eV": "The Fermi level less the substrate's valence edge.", "work_of_separation_J_per_m2": "The energy to part the interface into two relaxed slabs, with the film still strained.", "shortest_distance_across_A": "The shortest distance between an atom of the substrate and one of the film.", "interface_dipole_eV": "How far joining raises the film's levels against the substrate's, from where a common vacuum level puts them."}, "search": ["the learned potential PET-MAD, with D3's dispersion, relaxed 32 placings, and has a work of separation of 1.03 J/m² for this one", "La₂Hf₂O₇ ends, before relaxing and in one cell of its face, in O₂, LaHf at 0.3 Å, O₂ at 0.7 Å, La₂Hf₂O₆ at 2.2 Å (the cut goes through a plane of O₄, and leaves it partly filled, with O₂)", "the potential has no spin, and was given Ca in place of Yb"], "other_endings": [], "bonding": "shortest distance across 2.16 Å (Yb–O, the film's atom first); contacts within 1.17 times their covalent radii and 0.7 Å of both atoms' shortest: Yb–O 4.9 per nm² at 2.16–2.31 Å, Yb–Hf 1.2 per nm² at 3.90 Å, Yb–La 1.2 per nm² at 3.90 Å", "structure": {"cell_A": [[7.592, 0.0, 0.0], [0.0, 10.736, 0.0], [0.0, 0.0, 46.08]], "symbols": "O O La Hf O O La La Hf Hf O O O O O O O O O O La La Hf Hf O O O O La La Hf Hf O O O O O O O O O O La La Hf Hf O O O O La La Hf Hf O O O O O O O O O O La La Hf Hf O O O O La La Hf Hf O O O O O O O O O O La La Hf Hf O O O O La La Hf Hf O O O O O O O O La Hf O O Yb Yb Yb Yb Yb Yb Yb Yb Yb Yb Yb Yb Yb Yb Yb Yb Yb Yb Yb Yb Yb Yb Yb Yb Yb Yb Yb Yb", "substrate_atoms": 110, "positions_from_the_learned_potential_A": [[5.9, 8.11, 6.52], [1.69, 8.11, 6.51], [3.79, 9.57, 6.72], [7.59, 9.23, 6.86], [1.48, 0.01, 7.08], [6.12, 0.01, 7.07], [1.92, 6.7, 8.49], [5.67, 6.7, 8.48], [1.8, 1.2, 8.68], [5.79, 1.2, 8.68], [3.79, 8.3, 8.54], [0.0, 5.51, 8.62], [0.0, 2.12, 8.61], [3.8, 0.72, 8.35], [0.0, 8.55, 8.67], [3.8, 5.18, 8.6], [1.58, 10.7, 10.18], [2.26, 2.7, 10.04], [5.34, 2.7, 10.04], [6.01, 10.7, 10.18], [7.59, 4.04, 10.34], [3.8, 9.26, 10.58], [7.59, 9.32, 10.57], [3.79, 4.1, 10.37], [6.01, 8.07, 10.85], [5.35, 5.36, 10.87], [2.24, 5.36, 10.86], [1.58, 8.07, 10.85], [5.69, 1.34, 12.39], [1.9, 1.34, 12.39], [5.69, 6.71, 12.39], [1.9, 6.71, 12.39], [7.59, 2.68, 12.39], [3.8, 10.74, 12.39], [3.8, 7.57, 12.39], [0.0, 5.85, 12.39], [3.8, 3.16, 12.39], [0.0, 10.26, 12.39], [5.35, 5.37, 13.95], [6.03, 8.05, 13.95], [1.56, 8.05, 13.95], [2.24, 5.37, 13.95], [3.8, 9.39, 14.29], [0.0, 4.03, 14.29], [3.8, 4.03, 14.29], [0.0, 9.39, 14.29], [2.24, 2.68, 14.63], [1.56, 10.74, 14.63], [6.03, 10.74, 14.63], [5.35, 2.68, 14.63], [1.9, 6.71, 16.18], [5.69, 6.71, 16.18], [1.9, 1.34, 16.18], [5.69, 1.34, 16.18], [3.8, 8.05, 16.18], [0.0, 5.37, 16.18], [0.0, 2.2, 16.18], [3.8, 0.48, 16.18], [0.0, 8.53, 16.18], [3.8, 4.89, 16.18], [1.56, 0.0, 17.74], [2.24, 2.68, 17.74], [5.35, 2.68, 17.74], [6.03, 0.0, 17.74], [0.0, 4.03, 18.08], [3.8, 9.39, 18.08], [0.0, 9.39, 18.08], [3.8, 4.03, 18.08], [6.03, 8.05, 18.42], [5.35, 5.37, 18.42], [2.24, 5.37, 18.42], [1.56, 8.05, 18.42], [5.69, 1.39, 19.87], [1.92, 1.41, 19.89], [5.71, 6.67, 19.95], [1.89, 6.67, 19.95], [7.59, 2.71, 20.06], [3.8, 0.03, 19.97], [3.79, 7.57, 20.01], [7.59, 5.88, 19.95], [3.8, 3.18, 20.04], [7.59, 10.3, 19.98], [5.39, 5.34, 21.51], [6.05, 8.04, 21.54], [1.54, 8.05, 21.53], [2.2, 5.34, 21.51], [3.79, 9.29, 21.75], [7.58, 4.01, 22.07], [3.79, 4.13, 22.02], [7.59, 9.35, 21.79], [2.28, 2.74, 22.46], [1.62, 10.71, 22.16], [5.98, 10.72, 22.16], [5.31, 2.75, 22.49], [1.92, 6.74, 23.72], [5.67, 6.74, 23.72], [1.83, 1.2, 23.66], [5.76, 1.2, 23.66], [3.79, 8.27, 23.79], [7.59, 5.52, 23.76], [0.0, 2.04, 23.79], [3.8, 0.61, 23.98], [0.0, 8.81, 23.77], [3.79, 5.26, 23.73], [1.52, 0.21, 25.52], [6.07, 0.21, 25.52], [3.79, 9.58, 25.64], [7.59, 9.38, 25.67], [5.93, 8.15, 25.88], [1.67, 8.15, 25.88], [1.9, 6.96, 39.57], [3.8, 9.65, 37.6], [1.9, 1.6, 35.68], [3.8, 9.66, 33.66], [1.89, 1.66, 31.69], [3.79, 9.74, 29.85], [1.81, 1.3, 27.53], [1.9, 1.59, 39.57], [3.8, 4.28, 37.6], [1.9, 6.97, 35.68], [3.8, 4.29, 33.66], [1.9, 6.91, 31.67], [3.8, 4.19, 29.52], [1.85, 7.19, 27.86], [5.69, 6.96, 39.57], [7.59, 9.65, 37.6], [5.7, 1.6, 35.68], [0.0, 9.66, 33.66], [5.7, 1.66, 31.69], [7.59, 9.7, 29.87], [5.78, 1.29, 27.53], [5.69, 1.59, 39.57], [7.59, 4.28, 37.6], [5.7, 6.97, 35.68], [0.0, 4.29, 33.66], [5.7, 6.91, 31.68], [0.0, 4.22, 29.6], [5.74, 7.2, 27.86]], "relaxed_positions_A": [[5.9, 8.11, 6.52], [1.69, 8.11, 6.51], [3.79, 9.57, 6.72], [7.59, 9.23, 6.86], [1.48, 0.01, 7.08], [6.12, 0.01, 7.07], [1.92, 6.7, 8.49], [5.67, 6.7, 8.48], [1.8, 1.2, 8.68], [5.79, 1.2, 8.68], [3.79, 8.3, 8.54], [0.0, 5.51, 8.62], [0.0, 2.12, 8.61], [3.8, 0.72, 8.35], [0.0, 8.55, 8.67], [3.8, 5.18, 8.6], [1.58, 10.7, 10.18], [2.26, 2.7, 10.04], [5.34, 2.7, 10.04], [6.01, 10.7, 10.18], [7.59, 4.04, 10.34], [3.8, 9.26, 10.58], [7.59, 9.32, 10.57], [3.79, 4.1, 10.37], [6.01, 8.07, 10.85], [5.35, 5.36, 10.87], [2.24, 5.36, 10.86], [1.58, 8.07, 10.85], [5.69, 1.34, 12.39], [1.9, 1.34, 12.39], [5.69, 6.71, 12.39], [1.9, 6.71, 12.39], [7.59, 2.68, 12.39], [3.8, 10.74, 12.39], [3.8, 7.57, 12.39], [0.0, 5.85, 12.39], [3.8, 3.16, 12.39], [0.0, 10.26, 12.39], [5.35, 5.37, 13.95], [6.03, 8.05, 13.95], [1.56, 8.05, 13.95], [2.24, 5.37, 13.95], [3.8, 9.39, 14.29], [0.0, 4.03, 14.29], [3.8, 4.03, 14.29], [0.0, 9.39, 14.29], [2.24, 2.68, 14.63], [1.56, 10.74, 14.63], [6.03, 10.74, 14.63], [5.35, 2.68, 14.63], [1.9, 6.71, 16.18], [5.69, 6.71, 16.18], [1.9, 1.34, 16.18], [5.69, 1.34, 16.18], [3.8, 8.05, 16.18], [0.0, 5.37, 16.18], [0.0, 2.2, 16.18], [3.8, 0.48, 16.18], [0.0, 8.53, 16.18], [3.8, 4.89, 16.18], [1.56, 0.0, 17.74], [2.24, 2.68, 17.74], [5.35, 2.68, 17.74], [6.03, 0.0, 17.74], [0.0, 4.03, 18.08], [3.8, 9.39, 18.08], [0.0, 9.39, 18.08], [3.8, 4.03, 18.08], [6.03, 8.05, 18.42], [5.35, 5.37, 18.42], [2.24, 5.37, 18.42], [1.56, 8.05, 18.42], [5.67, 1.4, 19.94], [1.92, 1.4, 19.95], [5.7, 6.67, 19.97], [1.89, 6.67, 19.97], [7.59, 2.71, 20.02], [3.8, 0.03, 19.97], [3.8, 7.57, 19.99], [7.59, 5.89, 19.92], [3.8, 3.17, 20.01], [7.59, 10.28, 19.97], [5.39, 5.31, 21.49], [6.04, 8.03, 21.55], [1.55, 8.03, 21.55], [2.2, 5.31, 21.49], [3.8, 9.32, 21.83], [7.59, 3.99, 22.08], [3.8, 4.12, 22.02], [7.59, 9.33, 21.81], [2.29, 2.7, 22.38], [1.59, 10.72, 22.15], [6.0, 10.72, 22.15], [5.31, 2.7, 22.38], [1.92, 6.71, 23.78], [5.67, 6.71, 23.78], [1.86, 1.2, 23.66], [5.73, 1.2, 23.66], [3.8, 8.22, 23.82], [7.59, 5.51, 23.72], [-0.0, 2.01, 23.7], [3.8, 0.44, 23.79], [-0.0, 8.76, 23.77], [3.8, 5.23, 23.72], [1.5, 0.17, 25.46], [6.09, 0.17, 25.46], [3.8, 9.56, 25.69], [7.59, 9.35, 25.68], [5.95, 8.06, 25.86], [1.64, 8.06, 25.86], [1.9, 6.93, 38.93], [3.8, 9.62, 36.97], [1.91, 1.57, 35.04], [3.8, 9.62, 33.03], [1.89, 1.61, 31.25], [3.8, 9.71, 29.59], [1.81, 1.31, 27.44], [1.9, 1.56, 38.93], [3.8, 4.25, 36.97], [1.91, 6.94, 35.04], [3.8, 4.25, 33.03], [1.9, 6.91, 31.31], [3.8, 4.2, 29.32], [1.85, 7.17, 27.81], [5.7, 6.93, 38.93], [7.6, 9.62, 36.97], [5.7, 1.57, 35.04], [0.01, 9.62, 33.03], [5.71, 1.61, 31.25], [7.59, 9.68, 29.56], [5.78, 1.31, 27.44], [5.7, 1.56, 38.93], [7.6, 4.25, 36.97], [5.7, 6.94, 35.04], [0.01, 4.25, 33.03], [5.7, 6.91, 31.31], [0.0, 4.21, 29.37], [5.74, 7.17, 27.81]], "largest_force_eV_per_A": 0.02}, "notes_on_the_results": {"known_limit": "Against measurements of liquid metals on crystals with a gap, this method's works of separation did worse than predicting no change. They are those of ideal, clean faces, and can be many times the measured ones, above all on diamond, SiC and nitrides. Our DFT code often warns that a k-mesh, which is shifted off Γ, lacks the crystal's symmetry. For 107 bulk crystals with that warning, the HSE06 gaps were within 0.1 eV of VASP's. Its effect on the slabs is untested. ", "warnings": ["La₂Hf₂O₇'s bare levels, and so the dipole, are those of its partly filled plane, and may be far from a real surface's. So may the line-up, where the crystals hardly bond."]}, "run_times": ["structure search with the learned potential PET-MAD and D3 (138 atoms): 403 s on 16 vCPUs (AMD EPYC).", "r²SCAN+rVV10 potentials and edges of a bulk crystal in our DFT code (22 atoms): 9 s on 16 vCPUs (AMD EPYC).", "HSE06 band edges of a bulk crystal in our DFT code (22 atoms): 20 s on 60 vCPUs (AMD EPYC).", "r²SCAN+rVV10 relaxation of a slab in our DFT code, 4 runs (28 to 138 atoms): 479 to 7,582 s each on 16 vCPUs (AMD EPYC).", "r²SCAN+rVV10 single point of a slab in our DFT code (138 atoms): 1,572 s on 60 vCPUs (Intel Xeon).", "r²SCAN+rVV10 relaxation of a slab in our DFT code (110 atoms): 151 s on 16 vCPUs (Intel Xeon).", "r²SCAN+rVV10 single point of a slab in our DFT code (110 atoms): 150 s on 16 vCPUs (AMD EPYC).", "r²SCAN+rVV10 single point of a slab in our DFT code (28 atoms): 366 s on 16 vCPUs (Intel Xeon)."]}